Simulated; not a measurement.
{"formula": "Mg4P6N12Te", "space_group": "I-43m", "property": "orbital make-up of the electronic states", "method": {"name": "r²SCAN, with Löwdin's projections of the states", "program": "our DFT code", "known_error": "In our tests on 61 crystals, our DFT code and VASP agreed within 0.05 eV on a centre and 1 point on a share nine times in ten, but another choice of orbitals often changes a share by 10 to 60% of itself, and typically moves a centre by 0.1 eV, or by 0.3 for an early metal's d and 0.7 for a metal's p."}, "notes": ["Our DFT code projects the states on free atoms' orbitals, made orthogonal by Löwdin's method, and our own script averages over energy, so counts and shares are approximate.", "A shell's centre is the mean energy of the middle 80% of its filled states, over all its element's atoms, and its marks are the means around their 10% and 90% points. Its count includes its share of the bonds, so a formally empty shell has one too.", "What a shell has below the lowest energy that is counted, as in the 2s bands of N, O and F, is left out, so its count can be short.", "Energies are from the valence-band top, and states are counted down to −12 eV, or −17 for Te 5s. A shell may have gaps between its marks, so its centre is a mean and needn't be a level. Weight in a distant band can pull a mark far out, and the centre too.", "The shares of the highest filled and the lowest empty state are means over any states that are degenerate with them. Those within 0.3 eV can differ, since a flatter band nearby can outweigh that state.", "These states are calculated without spin–orbit coupling, which would split Te 5p.", "The remaining notes are on the crystal's structure and ground state.", "The gap in r²SCAN is typically 20 to 30% too narrow, by our tests.", "With spin–orbit coupling a gap in r²SCAN is usually too narrow, so it needn't be nearer the real one than the gap without."], "caution": "Some of these results are doubtful; see the notes after them.", "structure": {"cell": {"a": 8.411}, "sites": [["Mg", "8c", 0.1874, 0.1874, 0.1874], ["P", "12d", 0.25, 0.5, 0], ["N", "24g", 0.1451, 0.1451, 0.4256], ["Te", "2a", 0, 0, 0]], "relaxed_in": "r²SCAN", "starting_structure": "a guess, made by putting other elements into another crystal's structure, and relaxing or resizing it with learned potentials"}, "values": {"filled_shells": {"P 3p": {"electrons_per_atom": 1.4, "centre_eV": -6.87, "lower_mark_eV": -10.0, "upper_mark_eV": -2.8}, "N 2p": {"electrons_per_atom": 4.5, "centre_eV": -3.42, "lower_mark_eV": -8.3, "upper_mark_eV": -0.7}, "Te 5s": {"electrons_per_atom": 1.8, "centre_eV": -9.06, "lower_mark_eV": -9.1, "upper_mark_eV": -8.7}, "Te 5p": {"electrons_per_atom": 5.4, "centre_eV": -0.34, "lower_mark_eV": -1.7, "upper_mark_eV": -0.1}}, "shares_within_0.3_eV_of_the_valence_band_top_percent": {"Te 5p": 66, "N 2p": 26, "P 3p": 1, "the rest": 7}, "shares_within_0.3_eV_of_the_conduction_band_bottom_percent": {"P 3p": 24, "N 2p": 9, "Te 5s": 2, "the rest": 65}, "shares_of_the_highest_filled_state_percent": {"Te 5p": 54, "N 2p": 39, "P 3p": 1, "the rest": 6}, "shares_of_the_lowest_empty_state_percent": {"Te 5s": 7, "N 2p": 1, "the rest": 92}}, "ground_state": {"method": "r²SCAN", "program": "our DFT code", "energy_above_hull_meV_per_atom": 0, "magnetic_order": "none"}, "notes_on_the_results": {"notes": ["The rest of the states lies in shells that aren't named, such as most elements' outer s, or in no orbital, as between the atoms. At the conduction-band bottom it is so large that the named shells are a poor description. Most metals' empty p shells aren't projected on, so their neighbours' counts and shares take in part of that weight."]}, "run_times": {"this_property": ["Our DFT code, r²SCAN single point with density of states (23 atoms, 5×5×5 k-mesh, 10×10×10 k-mesh for the density of states): 19 s on 16 vCPUs (AMD EPYC)."]}}